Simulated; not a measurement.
{"formula": "CaAu6Sn2", "space_group": "P4/mmm", "property": "plasma frequency and Fermi velocity", "method": {"name": "r²SCAN", "program": "The DFT code and BoltzTraP2 26.3.1", "known_error": "In our tests on 28 metals, its plasma frequencies missed the measured ones by 13% in the median and were mostly too high, most of all in the magnets Fe and FeSn, at 1.7 and 2.6 times the measured."}, "notes": ["BoltzTraP2 interpolated the bands from 671 irreducible k-points. The sums over the Fermi surface are at 300 K, without spin–orbit coupling. The plasma frequency is Drude's, unscreened. All electrons are taken to have one mean free path λ, which isn't calculated. Correlations that make electrons heavier are left out."], "structure": {"cell": {"a": 4.734, "c": 8.676}, "sites": [["Ca", "1a", 0, 0, 0], ["Au", "1b", 0, 0, 0.5], ["Au", "1d", 0.5, 0.5, 0.5], ["Au", "4i", 0, 0.5, 0.3095], ["Sn", "2h", 0.5, 0.5, 0.1598]], "relaxed_in": "r²SCAN", "starting_structure": "a guess, made by putting other elements into a known structure and scaling its cell"}, "values": {"plasma_frequency_eV": 5.17, "rms_fermi_velocity_1e5_m_per_s": 8.96, "resistivity_times_mean_free_path_1e-16_ohm_m2": 17.0, "lowest_plasma_frequency_eV": 4.47, "highest_plasma_frequency_eV": 5.49, "resistivity_times_mean_free_path_along_best_axis_1e-16_ohm_m2": 15.4, "resistivity_times_mean_free_path_along_worst_axis_1e-16_ohm_m2": 21.6}, "ground_state": {"method": "r²SCAN", "program": "dft", "energy_above_hull_meV_per_atom": 122, "magnetic_order": "none"}, "notes_on_the_results": {"notes": ["The plasma frequency is 5.49 eV in the ab plane and 4.47 along c, with a root mean square of 5.17. On their own k-mesh, these sums have 0.28 states per eV and atom at the Fermi level.", "The resistivity times λ is 15.4 × 10⁻¹⁶ Ω m² in the ab plane and 21.6 along c, with a harmonic mean of 17.0."]}, "run_times": {"this_property": ["r²SCAN single point with band energies, 2 runs (9 atoms, 216 k-points): 12 s (bands at 50 k-points) and 20 s (bands at 108 k-points) on 4 vCPUs (AMD EPYC).", "r²SCAN single point with band energies, 5 runs (9 atoms, 216 k-points): from 19 s to 24 s (both of those: bands at 320 k-points) on 16 vCPUs (AMD EPYC), summing to 1.8 min.", "BoltzTraP2, band interpolation and Boltzmann transport, 4 runs (9 atoms, 6 bands): from 8 s (108 irreducible k-points) to 14 s (671 irreducible k-points) on 4 vCPUs (AMD EPYC), summing to 49 s.", "Together these used 34 vCPU-minutes."]}}